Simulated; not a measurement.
{"material": "Fd-3m ScNi₂(110) on Cmc2₁ Sr₂Nb₂O₇(010)", "family": "metals on semiconductors and insulators", "design": {"substrate": "Sr2Nb2O7", "film": "ScNi2", "fit": 1}, "method": "One abrupt interface between two stoichiometric slabs in vacuum, at 0 K, with the film strained to the substrate. Indices are on the axes of each space group's standard setting. Each crystal was relaxed beforehand in r²SCAN+rVV10 in VASP. The learned potential PET-MAD ranked its faces and endings, and with D3 chose the arrangement, and but for magnetic metals and some other magnets set the film's thinning and inner displacements and each slab's far face, which DFT holds as they are. r²SCAN+rVV10 in our DFT code (PAW, 480 eV, dipole correction) relaxed up to 6 Å on each side of the interface, and the same atoms of each slab alone, for up to three pairs of endings. The values are those of the pair with the highest work of separation less the cost of its two cuts, which is the potential's less what the bare slabs gain in DFT. Band edges are those of the unstrained bulk crystals in HSE06, plus any spin–orbit shift, lined up by the atoms' potentials in each slab's middle, and followed to the interface along any field there. The spin–orbit shifts of Sr₂Nb₂O₇ are from r²SCAN in VASP. For Sr₂Nb₂O₇, VASP's first run ended with a residual of over 0.02 in its density, so the shifts are a second's, which left the kinetic energy's density unmixed.", "check_against_measurements": {"summary": "The barriers were compared with published measurements on 249 pairs, whatever face was measured and with a pair's two barriers related by its measured gap, and were 0.45 eV off for electrons and 0.53 for holes (root mean square), with the largest misses on wide gaps. Their differences between two substrates under one metal beat predicting none, though for electrons only narrowly without the gaps of over 5 eV, but those between two metals on one substrate didn't: they were 0.44 eV off against 0.38, though 70% of those measured at 0.2 eV or more had the right sign. The works were compared with those of 62 pairs, mostly from liquid drops on ceramics or glass and then raised by 28% (the median by which the solid metals' calculated surface energies exceed their liquids' measured surface tensions), and were 0.76 J/m² too high on average, most of all on nitrides, SiC and diamond, and their differences were worse than predicting none (1.04 against 0.54 J/m²). The dipole is unchecked. Where two metals' barriers were calculated to differ by 0.65 eV or more, the measured difference was typically a third of that, so a ranking of metals is the calculation's, and may not hold in real contacts. The 25 electron barriers that were calculated at 0.6 eV or less, with 1.5 eV or more for holes, were 0.5 eV too low on average. About a fifth of the library was added after this comparison: most of its magnets, ordered alloys and semimetals, every crystal of over 24 atoms, and those with Pr, Nd or a noble gas. Eleven electron barriers with those metals, seven of them Cr's, were then 0.77 eV off, or 0.43 without Cr on BN, which was 2.2 eV too low. Three more were stopped unfinished.", "properties": {"electron barrier": {"bar": "missed, with an error in a change of substrate of 0.63 eV, against a bar of 0.40 and 1.31 for predicting no change", "least_change_taken_as_resolved": "0.65 eV"}, "hole barrier": {"bar": "missed, with an error in a change of substrate of 0.80 eV, against a bar of 0.40 and 1.71 for predicting no change", "least_change_taken_as_resolved": "0.8 eV"}}, "failed": {"a barrier's change between two metals on one substrate": "an error of 0.44 eV, against a bar of 0.40 and 0.38 for predicting no change", "work of separation": "an error in a change of 1.04 J/m², against a bar of 0.45 and 0.54 for predicting no change"}}, "known_limit": "Against measurements of liquid metals on crystals with a gap, this method's works of separation did worse than predicting no change. They are those of ideal, clean faces, and can be many times the measured ones, above all on diamond, SiC and nitrides. Our DFT code often warns that a k-mesh, which is shifted off Γ, lacks the crystal's symmetry. For 107 bulk crystals with that warning, the HSE06 gaps were within 0.1 eV of VASP's. Its effect on the slabs is untested.", "warnings": ["Nothing tests how far the two crystals would react in time, or whether this interface could be grown. Other faces, endings or oxygen contents can give very different values."], "caution": "Some of these results are doubtful; see the notes after them.", "substrate": {"formula": "Sr2Nb2O7", "space_group": "Cmc2_1", "lattice_lengths_A": [3.961, 26.652, 5.713], "face": "(010)", "cells_in_the_ending": 1, "outer_planes_before_relaxing": "SrO, O at 0.4 Å, Nb at 1.4 Å, O at 1.7 Å", "on_the_relaxed_bare_face": "each element's outermost atom lies at a depth of 0.0 Å for O, 0.7 Å for Sr and 1.3 Å for Nb", "hse06_gap_eV": 4.16, "r2scan_rvv10_gap_without_spin_orbit_coupling_eV": 3.18, "spin_orbit_coupling_included": true, "bare_ionisation_energy_eV": 7.71, "bare_electron_affinity_eV": 3.55}, "film": {"formula": "ScNi2", "space_group": "Fd-3m", "lattice_lengths_A": [6.838, 6.838, 6.838], "face": "(110)", "cells_in_the_ending": 1, "outer_planes_before_relaxing": "Sc₂Ni₂, Ni₂ at 1.2 Å, Sc₂Ni₂ at 2.4 Å", "on_the_relaxed_bare_face": "each element's outermost atom lies at a depth of 0.0 Å for Sc and 0.1 Å for Ni", "note": "The lattice lengths are the unstrained crystal's, and the bare levels the strained film's.", "bare_work_function_eV": 3.72}, "fit": "2 cells of ScNi₂(110) on 3 of Sr₂Nb₂O₇(010), with [001] along [10-1], in 67.9 Å² and 192 atoms; the film is strained by +2.3% and +0.3% in the plane and −0.9% along its normal", "values": {"electron_barrier_eV": 0.07, "hole_barrier_eV": 4.09, "work_of_separation_J_per_m2": 1.84, "shortest_distance_across_A": 2.04, "interface_dipole_eV": 0.1}, "standard_errors": {"electron_barrier_eV": 0.2, "hole_barrier_eV": 0.2, "interface_dipole_eV": 0.2}, "definitions": {"electron_barrier_eV": "The substrate's conduction edge less the Fermi level.", "hole_barrier_eV": "The Fermi level less the substrate's valence edge.", "work_of_separation_J_per_m2": "The energy to part the interface into two relaxed slabs, with the film still strained.", "shortest_distance_across_A": "The shortest distance between an atom of the substrate and one of the film.", "interface_dipole_eV": "How far joining raises the film's levels against the substrate's, from where a common vacuum level puts them.", "standard_errors": "Rough allowances for tied endings, a field in a slab, charge in r²SCAN's bands or a semimetal's gap on the k-mesh. They aren't statistical, and leave out the method's own error."}, "search": ["the learned potential PET-MAD, with D3's dispersion, relaxed 32 placings of 3 pairs of endings, and has a work of separation of 2.02 J/m² for this one", "Sr₂Nb₂O₇ ends, before relaxing and in one cell of its face, in SrO, O at 0.4 Å, Nb at 1.4 Å, O at 1.7 Å", "ScNi₂ ends, before relaxing and in one cell of its face, in Sc₂Ni₂, Ni₂ at 1.2 Å, Sc₂Ni₂ at 2.4 Å"], "other_endings": ["in the same DFT with ScNi₂ ending in Ni, Sc₂Ni₂ at 1.2 Å, Ni₂ at 2.4 Å (the cut goes through a plane of Ni₂, and leaves it partly filled, with Ni), which ranks 0.24 J/m² behind: electron barrier 0.06 eV, hole barrier 4.10 eV, dipole +0.46 eV and work of separation 1.60 J/m², with a bare work function of 4.08 eV for ScNi₂ and Ni–O nearest across (its joined cell's furthest atom, of Sr, moved 1.46 Å; less sure, for charge in r²SCAN's own bands and a rearranged joined cell)", "in the same DFT with ScNi₂ ending in Ni₂, Sc₂Ni₂ at 1.2 Å, Ni₂ at 2.4 Å, which ranks 0.40 J/m² behind: electron barrier 0.10 eV, hole barrier 4.06 eV, dipole +0.57 eV and work of separation 1.45 J/m², with a bare work function of 4.22 eV for ScNi₂ and Ni–O nearest across (its joined cell's furthest atom, of Sr, moved 1.38 Å; less sure, for charge in r²SCAN's own bands and a rearranged joined cell)"], "bonding": "shortest distance across 2.04 Å (Sc–O, the film's atom first); contacts within 1.17 times their covalent radii and 0.7 Å of both atoms' shortest: Sc–O 11.8 per nm² at 2.04–2.31 Å, Ni–O 1.5 per nm² at 2.15 Å, Ni–Sr 2.9 per nm² at 3.33–3.39 Å, Ni–Nb 1.5 per nm² at 3.36 Å", "structure": {"cell_A": [[3.961, 5.713, 0.0], [-7.922, 5.713, 0.0], [0.0, 0.0, 50.4]], "symbols": "O Sr O Nb O O O Nb Sr O O O O Sr Nb O O O Nb O Sr O O Sr O Nb O O O Nb Sr O O O O Sr Nb O O O Nb O Sr O O Sr O Nb O O O Nb Sr O O O O Sr Nb O O O Nb O Sr O O Sr O Nb O O O Nb Sr O O O O Sr Nb O O O Nb O Sr O O Sr O Nb O O O Nb Sr O O O O Sr Nb O O O Nb O Sr O O Sr O Nb O O O Nb Sr O O O O Sr Nb O O O Nb O Sr O Ni Ni Sc Sc Ni Ni Ni Ni Sc Sc Ni Ni Ni Ni Sc Sc Ni Ni Ni Ni Sc Sc Ni Ni Ni Ni Sc Sc Ni Ni Ni Ni Sc Sc Ni Ni Ni Ni Sc Sc Ni Ni Ni Ni Sc Sc Ni Ni Ni Ni Sc Sc Ni Ni Ni Ni Sc Sc Ni Ni", "substrate_atoms": 132, "positions_from_the_learned_potential_A": [[-3.96, 6.76, 6.76], [-1.98, 8.12, 7.45], [-3.96, 9.6, 7.14], [-3.96, 11.17, 8.03], [-1.98, 5.67, 8.41], [-3.96, 7.46, 9.44], [-3.96, 10.32, 9.98], [-3.95, 8.59, 10.89], [-1.98, 5.73, 11.05], [-1.98, 8.71, 11.13], [-3.96, 7.14, 12.23], [-3.96, 9.99, 12.65], [-1.98, 5.86, 13.75], [-1.98, 8.59, 13.82], [-3.96, 5.72, 14.0], [-3.96, 7.45, 14.91], [-3.96, 10.27, 15.42], [-1.98, 8.6, 16.47], [-3.96, 8.4, 16.77], [-3.96, 6.89, 17.78], [-5.94, 5.35, 17.94], [-3.96, 3.9, 18.19], [-1.98, 6.76, 20.03], [-3.96, 8.21, 20.27], [-1.98, 9.75, 20.43], [-5.94, 5.55, 21.44], [-3.96, 5.74, 21.74], [-1.98, 7.41, 22.79], [-5.94, 4.6, 23.3], [-1.98, 8.58, 24.21], [-0.0, 5.73, 24.39], [-3.96, 8.71, 24.47], [-1.98, 7.14, 25.56], [-1.98, 9.99, 25.98], [0.0, 5.88, 27.17], [-3.94, 8.74, 27.18], [-1.97, 5.86, 27.18], [-2.04, 7.47, 28.37], [-5.95, 4.53, 28.68], [-3.96, 2.9, 29.84], [-1.96, 8.65, 30.12], [-2.06, 7.01, 31.13], [3.94, 5.68, 30.59], [-5.76, 4.44, 31.31], [0.0, 1.04, 6.76], [-5.94, 8.12, 7.45], [0.0, 3.89, 7.14], [0.0, 5.46, 8.03], [-5.94, 5.67, 8.41], [0.0, 1.75, 9.44], [0.0, 4.61, 9.98], [0.01, 2.88, 10.89], [-5.94, 5.73, 11.05], [1.98, 2.99, 11.13], [0.0, 1.42, 12.23], [0.0, 4.28, 12.65], [-5.94, 5.86, 13.75], [1.98, 2.87, 13.82], [0.0, 0.01, 14.0], [0.0, 1.74, 14.91], [0.0, 4.56, 15.42], [1.98, 2.88, 16.47], [0.0, 2.69, 16.77], [0.0, 1.18, 17.78], [1.98, 5.35, 17.94], [-3.96, 9.61, 18.19], [-5.94, 6.76, 20.03], [0.0, 2.5, 20.27], [1.98, 4.04, 20.43], [1.98, 5.55, 21.44], [0.0, 0.03, 21.74], [-5.94, 7.41, 22.79], [1.98, 4.6, 23.3], [1.98, 2.86, 24.21], [-3.96, 5.73, 24.39], [0.0, 3.0, 24.47], [-5.94, 7.14, 25.56], [1.98, 4.28, 25.98], [-3.97, 5.87, 27.16], [0.02, 2.96, 27.11], [-5.96, 5.81, 27.19], [-5.87, 7.4, 28.46], [2.06, 4.62, 28.76], [-3.95, 8.73, 29.96], [1.98, 3.0, 30.02], [-5.97, 7.21, 31.39], [0.09, 5.79, 30.43], [1.87, 4.26, 31.51], [0.0, 6.76, 6.76], [-1.98, 2.41, 7.45], [-3.96, 3.89, 7.14], [-3.96, 5.46, 8.03], [1.98, 5.67, 8.41], [0.0, 7.46, 9.44], [-3.96, 4.61, 9.98], [-3.95, 2.88, 10.89], [1.99, 5.73, 11.05], [-1.98, 2.99, 11.13], [0.0, 7.14, 12.23], [-3.96, 4.28, 12.65], [1.98, 5.86, 13.75], [-1.98, 2.87, 13.82], [0.0, 5.72, 14.0], [0.0, 7.45, 14.91], [-3.96, 4.56, 15.42], [-1.98, 2.88, 16.47], [0.0, 8.4, 16.77], [0.0, 6.89, 17.78], [-1.98, 5.35, 17.94], [-0.0, 3.9, 18.19], [1.98, 6.76, 20.03], [0.0, 8.21, 20.27], [-1.98, 4.04, 20.43], [-1.98, 5.55, 21.44], [0.0, 5.74, 21.74], [-1.98, 1.7, 22.79], [-1.98, 4.6, 23.3], [-1.98, 2.86, 24.21], [-0.0, 0.02, 24.39], [-3.96, 3.0, 24.47], [1.98, 7.14, 25.56], [-1.98, 4.28, 25.98], [0.01, 0.2, 27.11], [-4.0, 2.98, 27.14], [1.99, 5.85, 27.2], [-1.98, 1.79, 28.33], [-2.03, 4.65, 28.75], [0.01, 3.08, 29.77], [-1.97, 3.02, 29.93], [-1.86, 1.54, 31.17], [-4.04, 5.89, 29.9], [-1.95, 4.23, 31.54], [-3.88, 3.6, 43.64], [-0.11, 4.77, 43.64], [-2.43, 5.67, 42.74], [-1.55, 2.7, 42.74], [-0.01, 7.04, 42.51], [-1.99, 8.47, 42.53], [-0.02, 4.89, 41.38], [-3.97, 3.49, 41.38], [1.48, 7.03, 40.24], [-1.5, 7.05, 40.24], [-3.97, 5.61, 40.23], [-1.99, 4.18, 40.23], [-3.97, 3.48, 39.02], [-0.02, 4.89, 39.02], [-2.5, 5.58, 37.87], [-1.49, 2.78, 37.86], [-0.01, 7.04, 37.86], [-1.99, 8.47, 37.85], [-0.01, 4.89, 36.65], [-3.95, 3.47, 36.66], [1.52, 7.03, 35.51], [-1.53, 7.03, 35.54], [-3.97, 5.61, 35.47], [-1.99, 4.2, 35.47], [-3.9, 3.56, 34.26], [-0.07, 4.83, 34.25], [-2.28, 5.77, 32.92], [-1.69, 2.65, 32.96], [0.01, 7.04, 33.52], [-1.96, 8.46, 33.44], [0.08, 0.74, 43.64], [-4.07, 7.63, 43.64], [1.53, 2.82, 42.74], [-5.51, 5.55, 42.74], [-3.97, 9.9, 42.51], [1.97, 5.61, 42.53], [-3.98, 7.74, 41.38], [-0.01, 0.63, 41.38], [-2.48, 9.89, 40.24], [2.46, 4.2, 40.24], [-0.01, 2.76, 40.23], [-5.95, 7.04, 40.23], [-0.01, 0.62, 39.02], [-3.98, 7.75, 39.02], [1.46, 2.74, 37.85], [-5.45, 5.65, 37.87], [-3.97, 9.9, 37.86], [1.97, 5.62, 37.85], [-3.99, 7.75, 36.65], [-0.01, 0.63, 36.65], [-2.44, 9.91, 35.55], [2.45, 4.2, 35.52], [-0.02, 2.76, 35.44], [-5.97, 7.04, 35.45], [0.01, 0.7, 34.2], [-4.02, 7.65, 34.24], [1.62, 2.8, 33.03], [-5.56, 5.58, 33.02], [-3.9, 9.88, 33.52], [1.98, 5.49, 33.25]], "relaxed_positions_A": [[-3.96, 6.76, 6.76], [-1.98, 8.12, 7.45], [-3.96, 9.6, 7.14], [-3.96, 11.17, 8.03], [-1.98, 5.67, 8.41], [-3.96, 7.46, 9.44], [-3.96, 10.32, 9.98], [-3.95, 8.59, 10.89], [-1.98, 5.73, 11.05], [-1.98, 8.71, 11.13], [-3.96, 7.14, 12.23], [-3.96, 9.99, 12.65], [-1.98, 5.86, 13.75], [-1.98, 8.59, 13.82], [-3.96, 5.72, 14.0], [-3.96, 7.45, 14.91], [-3.96, 10.27, 15.42], [-1.98, 8.6, 16.47], [-3.96, 8.4, 16.77], [-3.96, 6.89, 17.78], [-5.94, 5.35, 17.94], [-3.96, 3.9, 18.19], [-1.98, 6.76, 20.03], [-3.96, 8.21, 20.27], [-1.98, 9.75, 20.43], [-5.94, 5.55, 21.44], [-3.96, 5.74, 21.74], [-1.98, 7.41, 22.79], [-5.94, 4.6, 23.3], [-1.98, 8.58, 24.21], [0.0, 5.73, 24.39], [-3.96, 8.71, 24.47], [-1.98, 7.14, 25.56], [-1.98, 9.99, 25.98], [0.01, 5.86, 27.19], [-3.95, 8.75, 27.17], [-1.97, 5.86, 27.18], [-2.04, 7.49, 28.36], [-5.97, 4.53, 28.68], [-3.96, 2.91, 29.86], [-1.96, 8.64, 30.09], [-2.06, 7.01, 31.13], [3.94, 5.69, 30.48], [-5.77, 4.45, 31.3], [0.0, 1.04, 6.76], [-5.94, 8.12, 7.45], [0.0, 3.89, 7.14], [0.0, 5.46, 8.03], [-5.94, 5.67, 8.41], [0.0, 1.75, 9.44], [0.0, 4.61, 9.98], [0.01, 2.88, 10.89], [-5.94, 5.73, 11.05], [1.98, 2.99, 11.13], [0.0, 1.42, 12.23], [0.0, 4.28, 12.65], [-5.94, 5.86, 13.75], [1.98, 2.87, 13.82], [0.0, 0.01, 14.0], [0.0, 1.74, 14.91], [0.0, 4.56, 15.42], [1.98, 2.88, 16.47], [0.0, 2.69, 16.77], [0.0, 1.18, 17.78], [1.98, 5.35, 17.94], [-3.96, 9.61, 18.19], [-5.94, 6.76, 20.03], [0.0, 2.5, 20.27], [1.98, 4.04, 20.43], [1.98, 5.55, 21.44], [0.0, 0.03, 21.74], [-5.94, 7.41, 22.79], [1.98, 4.6, 23.3], [1.98, 2.86, 24.21], [-3.96, 5.73, 24.39], [0.0, 3.0, 24.47], [-5.94, 7.14, 25.56], [1.98, 4.28, 25.98], [-3.97, 5.86, 27.17], [0.02, 2.97, 27.11], [-5.96, 5.82, 27.19], [-5.88, 7.41, 28.45], [2.07, 4.63, 28.77], [-3.95, 8.73, 29.98], [1.97, 3.0, 30.02], [-6.01, 7.23, 31.4], [0.09, 5.78, 30.43], [1.86, 4.28, 31.51], [0.0, 6.76, 6.76], [-1.98, 2.41, 7.45], [-3.96, 3.89, 7.14], [-3.96, 5.46, 8.03], [1.98, 5.67, 8.41], [0.0, 7.46, 9.44], [-3.96, 4.61, 9.98], [-3.95, 2.88, 10.89], [1.99, 5.73, 11.05], [-1.98, 2.99, 11.13], [0.0, 7.14, 12.23], [-3.96, 4.28, 12.65], [1.98, 5.86, 13.75], [-1.98, 2.87, 13.82], [0.0, 5.72, 14.0], [0.0, 7.45, 14.91], [-3.96, 4.56, 15.42], [-1.98, 2.88, 16.47], [0.0, 8.4, 16.77], [0.0, 6.89, 17.78], [-1.98, 5.35, 17.94], [0.0, 3.9, 18.19], [1.98, 6.76, 20.03], [0.0, 8.21, 20.27], [-1.98, 4.04, 20.43], [-1.98, 5.55, 21.44], [0.0, 5.74, 21.74], [-1.98, 1.7, 22.79], [-1.98, 4.6, 23.3], [-1.98, 2.86, 24.21], [0.0, 0.02, 24.39], [-3.96, 3.0, 24.47], [1.98, 7.14, 25.56], [-1.98, 4.28, 25.98], [0.0, 0.2, 27.13], [-4.0, 2.99, 27.14], [1.98, 5.85, 27.2], [-1.98, 1.82, 28.32], [-2.04, 4.68, 28.79], [0.01, 3.1, 29.76], [-1.98, 3.02, 29.92], [-1.83, 1.55, 31.17], [-4.05, 5.88, 29.9], [-1.93, 4.22, 31.56], [-3.88, 3.61, 43.67], [-0.1, 4.78, 43.67], [-2.43, 5.68, 42.76], [-1.55, 2.7, 42.76], [-0.01, 7.05, 42.53], [-1.99, 8.48, 42.55], [-0.01, 4.9, 41.41], [-3.96, 3.49, 41.41], [1.48, 7.04, 40.26], [-1.5, 7.06, 40.26], [-3.97, 5.62, 40.26], [-1.99, 4.19, 40.26], [-3.96, 3.49, 39.05], [-0.01, 4.9, 39.05], [-2.5, 5.59, 37.9], [-1.49, 2.79, 37.88], [-0.01, 7.05, 37.88], [-1.99, 8.48, 37.88], [-0.02, 4.89, 36.67], [-3.94, 3.49, 36.68], [1.51, 7.04, 35.53], [-1.53, 7.04, 35.57], [-3.97, 5.62, 35.47], [-1.98, 4.21, 35.46], [-3.92, 3.56, 34.3], [-0.05, 4.86, 34.28], [-2.28, 5.78, 32.9], [-1.68, 2.65, 32.96], [0.01, 7.06, 33.51], [-1.96, 8.47, 33.45], [0.09, 0.75, 43.67], [-4.06, 7.64, 43.67], [1.53, 2.83, 42.76], [-5.51, 5.56, 42.76], [-3.97, 9.91, 42.53], [1.97, 5.62, 42.55], [-3.97, 7.75, 41.41], [-0.0, 0.64, 41.41], [-2.48, 9.9, 40.26], [2.47, 4.21, 40.26], [-0.01, 2.77, 40.26], [-5.95, 7.05, 40.26], [-0.0, 0.63, 39.05], [-3.98, 7.76, 39.05], [1.46, 2.74, 37.88], [-5.44, 5.66, 37.9], [-3.97, 9.91, 37.88], [1.97, 5.63, 37.87], [-3.99, 7.76, 36.68], [0.0, 0.64, 36.67], [-2.44, 9.92, 35.56], [2.47, 4.21, 35.55], [-0.01, 2.77, 35.45], [-5.96, 7.05, 35.47], [0.01, 0.7, 34.24], [-4.01, 7.68, 34.27], [1.63, 2.85, 33.05], [-5.6, 5.59, 32.98], [-3.9, 9.9, 33.52], [1.99, 5.52, 33.26]], "largest_force_eV_per_A": 0.023}, "notes_on_the_results": {"warnings": ["The Fermi level has reached r²SCAN's own conduction band, whose carriers hold it back, so the barriers are less sure. The edges are read just behind the relaxed atoms.", "The joined cell has rearranged, moving an atom of Sr in Sr₂Nb₂O₇ by 1.5 Å, and another search could end elsewhere.", "The comparison with measurements had no search of the whole zone, and took every spin–orbit shift from r²SCAN, so it doesn't test how the edges of Sr₂Nb₂O₇ are found here."]}, "run_times": ["structure search with the learned potential PET-MAD and D3 (192 atoms): 556 s on 16 vCPUs (AMD EPYC).", "r²SCAN+rVV10 potentials and edges of a bulk crystal in our DFT code (22 atoms): 8 s on 16 vCPUs (AMD EPYC).", "HSE06 band edges of a bulk crystal in our DFT code (22 atoms): 18 s on 60 vCPUs (AMD EPYC).", "r²SCAN+rVV10 relaxation of a slab in our DFT code, 7 runs (60 to 192 atoms): 41 to 557 s each on 16 vCPUs (AMD EPYC).", "r²SCAN+rVV10 single point of a slab in our DFT code, 3 runs (192 atoms): 422 to 464 s each on 60 vCPUs (Intel Xeon).", "r²SCAN+rVV10 single point of a slab in our DFT code, 4 runs (60 to 132 atoms): 87 to 321 s each on 16 vCPUs (AMD EPYC).", "HSE06 band edges of Sr₂Nb₂O₇, at listed points and over the zone, in our DFT code (22 atoms): 27 s on 16 vCPUs (AMD EPYC)."]}